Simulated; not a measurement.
{"series": "The ideal strength of β-Si3N4-type crystals in shear on (0 0 0 1) along [-1 2 -1 0]", "what_changes": "the crystal", "about": "These values are gathered from the members' own records, and the series may have further members that aren't given here. A pair of members is compared in the methods that have both. The methods disagree on it if two put it in opposite orders, each by more than any stated margin, and it's otherwise too close to tell if one is within that margin. Signs are counted likewise. A percentage is null where the mean size is within the margin. Agreement between methods doesn't show that they're right.", "quantities": [{"quantity": "the peak stress, in GPa", "methods_and_checks": ["The ideal strength is the first peak of the true stress against the engineering strain, along a path that keeps the cell's periodicity and the symmetry that the load leaves. It is an upper bound for a crystal with no defects, and real ones usually fail far below it. Each functional followed its own path in VASP 6.6.1 (a patched build), but any value of HSE06's is an estimate from a single point. On the cases calculated so far, the main method missed its check against published measurements, most of them taken from abstracts or at second hand: a crystal's lowest limit in shear differed from the stress at an indenter's first pop-in by 38% (1.9 GPa) at the median of 22 crystals, and was the higher in 12, and the order was right in 83% of the pairs whose measurements differ by over 30%."], "members": [{"member": "β-Si3N4-type Si3N4", "r2SCAN": 30.7, "PBEsol": 23.7, "RPBE": 26.0, "HSE06": 30.1}, {"member": "β-Si3N4-type Ge3N4", "r2SCAN": 15.8, "PBEsol": 12.8, "RPBE": 13.5, "HSE06": 17.7}], "agreement": {"margin": 0.2, "all methods": {"on_each_member's_sign": {"agree": 2, "disagree": 0}, "on_each_pair's_order": {"agree": 1, "disagree": 0}}, "PBEsol against r2SCAN": {"on_each_member's_sign": {"agree": 2, "disagree": 0}, "on_each_pair's_order": {"agree": 1, "disagree": 0}, "mean_difference": -5.0, "mean_absolute_difference_as_percent_of_the_mean_size": 21.5, "mean_absolute_difference_in_changes_between_members_as_percent_of_their_mean_size": 26.8}, "RPBE against r2SCAN": {"on_each_member's_sign": {"agree": 2, "disagree": 0}, "on_each_pair's_order": {"agree": 1, "disagree": 0}, "mean_difference": -3.5, "mean_absolute_difference_as_percent_of_the_mean_size": 15.1, "mean_absolute_difference_in_changes_between_members_as_percent_of_their_mean_size": 16.1}, "HSE06 against r2SCAN": {"on_each_member's_sign": {"agree": 2, "disagree": 0}, "on_each_pair's_order": {"agree": 1, "disagree": 0}, "mean_difference": 0.65, "mean_absolute_difference_as_percent_of_the_mean_size": 5.4, "mean_absolute_difference_in_changes_between_members_as_percent_of_their_mean_size": 16.8}}}, {"quantity": "the strain at the peak, in per cent", "methods_and_checks": ["The ideal strength is the first peak of the true stress against the engineering strain, along a path that keeps the cell's periodicity and the symmetry that the load leaves. It is an upper bound for a crystal with no defects, and real ones usually fail far below it. Each functional followed its own path in VASP 6.6.1 (a patched build), but any value of HSE06's is an estimate from a single point. On the cases calculated so far, the main method missed its check against published measurements, most of them taken from abstracts or at second hand: a crystal's lowest limit in shear differed from the stress at an indenter's first pop-in by 38% (1.9 GPa) at the median of 22 crystals, and was the higher in 12, and the order was right in 83% of the pairs whose measurements differ by over 30%."], "members": [{"member": "β-Si3N4-type Si3N4", "r2SCAN": 28.9, "PBEsol": 26.7, "RPBE": 28.0}, {"member": "β-Si3N4-type Ge3N4", "r2SCAN": 24.9, "PBEsol": 22.8, "RPBE": 23.6}], "agreement": {"margin": 2.0, "all methods": {"on_each_member's_sign": {"agree": 2, "disagree": 0}, "on_each_pair's_order": {"agree": 1, "disagree": 0}}, "PBEsol against r2SCAN": {"on_each_member's_sign": {"agree": 2, "disagree": 0}, "on_each_pair's_order": {"agree": 1, "disagree": 0}, "mean_difference": -2.15, "mean_absolute_difference_as_percent_of_the_mean_size": 8.0, "mean_absolute_difference_in_changes_between_members_as_percent_of_their_mean_size": 2.5}, "RPBE against r2SCAN": {"on_each_member's_sign": {"agree": 2, "disagree": 0}, "on_each_pair's_order": {"agree": 1, "disagree": 0}, "mean_difference": -1.1, "mean_absolute_difference_as_percent_of_the_mean_size": 4.1, "mean_absolute_difference_in_changes_between_members_as_percent_of_their_mean_size": 10.0}}}]}